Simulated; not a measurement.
{"formula": "Fr3Sn2Br7", "space_group": "I4/mmm", "property": "Bader charges", "method": {"name": "r²SCAN+rVV10, with Bader's analysis of the density", "program": "our DFT code", "known_error": "In our tests on over 100 crystals, our DFT code's and VASP's mean charges of an element differed by 0.01 e in the median, and by about 0.3 e at most, in perchlorates, where our DFT code's match a calculation with all the electrons."}, "notes": ["Sites are numbered by element in the order of the structure's list, and are given only where an element's atoms differ by 0.05 e or more.", "A Bader charge is not an oxidation state: in a salt it's usually smaller, and in an alloy it also counts how the atoms share the space.", "Our own script averages the atoms' charges, and gives any maximum of the density on a bond between two like atoms of a non-metal or metalloid to those atoms.", "The values leave out spin–orbit coupling.", "The remaining notes are on the crystal's structure and ground state.", "Nearly all the compounds of Fr from which the hull is built are copies of like elements' compounds, so a missing competing phase is likelier than usual.", "With spin–orbit coupling a gap in r²SCAN+rVV10 is usually too narrow, so it needn't be nearer the real one than the gap without."], "caution": "The crystal's structure or ground state is in some doubt; see the notes after the results.", "structure": {"cell": {"a": 5.773, "c": 29.65}, "sites": [["Fr", "2a", 0, 0, 0], ["Fr", "4e", 0, 0, 0.1803], ["Sn", "4e", 0, 0, 0.4007], ["Br", "2b", 0, 0, 0.5], ["Br", "4e", 0, 0, 0.3027], ["Br", "8g", 0, 0.5, 0.0953]], "relaxed_in": "r²SCAN+rVV10", "starting_structure": "a guess, made by putting other elements into another crystal's structure, with its cell estimated from like compounds, by learned potentials and a fit to DFT's volumes"}, "values": {"mean_charges_e": {"Fr": 0.87, "Sn": 1.17, "Br": -0.71}, "charges_of_unlike_sites_e": {"Br1": -0.7, "Br2": -0.75, "Br3": -0.69}, "mean_basin_volumes_Å3": {"Fr": 46.3, "Sn": 21.9, "Br": 41.8}}, "ground_state": {"method": "r²SCAN+rVV10", "program": "our DFT code", "energy_above_hull_meV_per_atom": 5, "magnetic_order": "none"}, "notes_on_the_results": {"notes": ["The basins leave out 4% of the cell, where the density is under 0.001 electrons per bohr³.", "The remaining notes are on the crystal's structure and ground state.", "At its size, the gap in r²SCAN+rVV10 is typically 20 to 40% too narrow, by our tests, and can be under half the real one."]}, "run_times": {"this_property": ["Our DFT code, r²SCAN+rVV10 single point with Bader charges (12 atoms, 100 k-points): 83 s on 4 vCPUs (Intel Xeon)."]}}